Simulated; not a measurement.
{"material": "P6₃/mmc WSe₂(0001) on P-4m2 AlGaAs₂(112) [zincblende (110)]", "family": "junctions of semiconductors and insulators", "design": {"substrate": "AlGaAs2", "film": "WSe2", "fit": 1}, "method": "One abrupt interface between two stoichiometric slabs in vacuum, at 0 K, with the film strained to the substrate. Indices are on the axes of each space group's standard setting. Each crystal was relaxed beforehand in r²SCAN+rVV10 in VASP. The learned potential PET-MAD ranked its faces and endings, and with D3 chose the arrangement, and but for magnetic metals and some other magnets set the film's thinning and inner displacements and each slab's far face, which DFT holds as they are. r²SCAN+rVV10 in our DFT code (PAW, 480 eV, dipole correction) relaxed up to 6 Å on each side of the interface, and the same atoms of each slab alone, for up to three pairs of endings. The values are those of the pair with the highest work of separation less the cost of its two cuts, which is the potential's less what the bare slabs gain in DFT. Band edges are those of the unstrained bulk crystals in HSE06, plus any spin–orbit shift from r²SCAN in VASP, lined up by the atoms' potentials in each slab's middle, and followed to the interface along any field there.", "check_against_measurements": {"summary": "The valence offsets were compared with published measurements on 103 pairs, whatever face was measured, and the conduction offsets on 40, many of them derived from measured gaps. They were 0.91 and 0.93 eV off (root mean square). Half of the valence offsets were within 0.38 eV, but 19 missed by over 1 eV, and the worst by 3.9 eV. Sorted afterwards, those with a face that is said to be made neutral by a partly filled plane, or with a warning of a field, did no better than predicting no change, and those with a gap of over 6 eV were about 1.2 eV off. The work and the dipole are unchecked. About a fifth of the library was added after this comparison: most of its magnets, ordered alloys and semimetals, every crystal of over 24 atoms, and those with Pr, Nd or a noble gas.", "properties": {"valence offset": {"bar": "missed, with a mean error in a change of 0.92 eV, against a bar of 0.35 and 1.76 for predicting no change", "least_change_taken_as_resolved": "0.95 eV"}, "conduction offset": {"bar": "missed, with a mean error in a change of 0.70 eV, against a bar of 0.35 and 1.42 for predicting no change", "least_change_taken_as_resolved": "0.95 eV"}}}, "warnings": ["AlGaAs₂ is a small ordered cell, which stands for a crystal whose mixed atoms are usually disordered. Its gap and band edges may differ from a random one's by a few tenths of an eV.", "Nothing tests how far the two crystals would react in time, or whether this interface could be grown. Other faces, endings or oxygen contents can give very different values."], "caution": "Some of these results are doubtful; see the notes after them.", "substrate": {"formula": "AlGaAs2", "space_group": "P-4m2", "lattice_lengths_A": [3.996, 3.996, 5.672], "face": "(112)", "cells_in_the_ending": 1, "outer_planes_before_relaxing": "AlGaAs₂, AlGaAs₂ at 2.0 Å", "on_the_relaxed_bare_face": "each element's outermost atom lies at a depth of 0.0 Å for As, 0.7 Å for Ga and 0.7 Å for Al", "hse06_gap_eV": 1.75, "r2scan_rvv10_gap_without_spin_orbit_coupling_eV": 1.46, "spin_orbit_coupling_included": true, "bare_ionisation_energy_eV": 5.47, "bare_electron_affinity_eV": 3.72}, "film": {"formula": "WSe2", "space_group": "P6_3/mmc", "lattice_lengths_A": [3.299, 3.299, 13.083], "face": "(0001)", "cells_in_the_ending": 1, "outer_planes_before_relaxing": "Se, W at 1.7 Å", "on_the_relaxed_bare_face": "each element's outermost atom lies at a depth of 0.0 Å for Se and 1.7 Å for W", "note": "The lattice lengths are the unstrained crystal's, and the bare levels the strained film's.", "hse06_gap_eV": 1.42, "r2scan_rvv10_gap_without_spin_orbit_coupling_eV": 1.12, "spin_orbit_coupling_included": true, "bare_ionisation_energy_eV": 5.01, "bare_electron_affinity_eV": 3.6}, "fit": "10 cells of WSe₂(0001) on 2 of AlGaAs₂(112), with [1-100] along [1-10], in 90.5 Å² and 208 atoms; the film is strained by −1.1% and −2.9% in the plane and +1.4% along its normal", "values": {"valence_offset_eV": 0.42, "conduction_offset_eV": 0.08, "work_of_separation_J_per_m2": 0.26, "shortest_distance_across_A": 3.54, "interface_dipole_eV": -0.03, "alignment": "between types I and II, as the two conduction edges are nearly level"}, "standard_errors": {}, "definitions": {"valence_offset_eV": "The film's valence edge less the substrate's.", "conduction_offset_eV": "The film's conduction edge less the substrate's.", "work_of_separation_J_per_m2": "The energy to part the interface into two relaxed slabs, with the film still strained.", "shortest_distance_across_A": "The shortest distance between an atom of the substrate and one of the film.", "interface_dipole_eV": "How far joining raises the film's levels against the substrate's, from where a common vacuum level puts them."}, "search": ["the learned potential PET-MAD, with D3's dispersion, relaxed 32 placings, and has a work of separation of 0.28 J/m² for this one", "AlGaAs₂ ends, before relaxing and in one cell of its face, in AlGaAs₂, AlGaAs₂ at 2.0 Å", "WSe₂ ends, before relaxing and in one cell of its face, in Se, W at 1.7 Å", "AlGaAs₂'s indices are on its ordered cell's axes, and its (112) is the (110) face of its parent zincblende"], "other_endings": [], "bonding": "shortest distance across 3.54 Å (Se–As, the film's atom first); contacts within 1.17 times their covalent radii and 0.7 Å of both atoms' shortest: none", "structure": {"cell_A": [[5.651, 0.0, 0.0], [0.0, 16.013, 0.0], [0.0, 0.0, 60.48]], "symbols": "As Ga Al As As Ga Al As As Ga Al As As Ga Al As As Ga Al As As Ga Al As As Ga Al As As Ga Al As As Ga Al As As Ga Al As As Ga Al As As Ga Al As As Ga Al As As Ga Al As As Ga Al As As Ga Al As As Ga Al As As Ga Al As As Ga Al As As Ga Al As As Ga Al As As Ga Al As Se W Se Se W Se Se W Se Se W Se Se W Se Se W Se Se W Se Se W Se Se W Se Se W Se Se W Se Se W Se Se W Se Se W Se Se W Se Se W Se Se W Se Se W Se Se W Se Se W Se Se W Se Se W Se Se W Se Se W Se Se W Se Se W Se Se W Se Se W Se Se W Se Se W Se Se W Se Se W Se Se W Se Se W Se Se W Se Se W Se Se W Se Se W Se Se W Se Se W Se", "substrate_atoms": 88, "positions_from_the_learned_potential_A": [[4.04, 1.96, 6.75], [5.23, 3.95, 7.44], [5.23, 7.97, 7.43], [4.07, 5.96, 6.76], [1.42, 7.96, 9.0], [2.84, 1.95, 8.91], [2.84, 5.96, 8.88], [1.42, 3.96, 9.01], [4.21, 5.95, 10.96], [5.63, 7.95, 11.0], [5.64, 3.96, 11.01], [4.22, 1.96, 10.98], [1.41, 3.95, 12.98], [2.83, 5.95, 12.99], [2.83, 1.95, 12.99], [1.41, 7.96, 12.99], [4.24, 1.96, 14.99], [0.0, 3.96, 14.99], [0.0, 7.96, 14.99], [4.24, 5.96, 14.99], [1.41, 7.97, 16.99], [2.83, 1.96, 16.99], [2.83, 5.97, 16.99], [1.41, 3.97, 16.99], [4.24, 5.97, 18.99], [0.0, 7.98, 18.99], [0.0, 3.97, 18.99], [4.24, 1.97, 18.99], [1.41, 3.98, 20.99], [2.83, 5.98, 20.99], [2.83, 1.98, 20.99], [1.41, 7.99, 20.99], [4.22, 1.97, 23.0], [5.63, 3.98, 22.97], [5.64, 7.97, 22.97], [4.22, 5.98, 23.01], [1.43, 7.97, 24.97], [2.84, 1.97, 25.05], [2.84, 5.97, 25.07], [1.42, 3.97, 24.98], [4.08, 5.97, 27.18], [5.26, 16.0, 26.55], [5.26, 3.96, 26.56], [4.05, 1.97, 27.21], [4.04, 9.97, 6.75], [5.23, 11.96, 7.44], [5.23, 15.98, 7.43], [4.07, 13.96, 6.76], [1.42, 15.96, 9.0], [2.84, 9.96, 8.91], [2.84, 13.97, 8.88], [1.42, 11.97, 9.01], [4.21, 13.96, 10.96], [5.63, 15.96, 11.0], [5.64, 11.97, 11.01], [4.22, 9.97, 10.98], [1.41, 11.96, 12.98], [2.83, 13.96, 12.99], [2.83, 9.96, 12.99], [1.41, 15.96, 12.99], [4.24, 9.96, 14.99], [0.0, 11.97, 14.99], [0.0, 15.97, 14.99], [4.24, 13.97, 14.99], [1.41, 15.97, 16.99], [2.83, 9.97, 16.99], [2.83, 13.97, 16.99], [1.41, 11.98, 16.99], [4.24, 13.98, 18.99], [5.65, 15.98, 18.99], [0.0, 11.98, 18.99], [4.24, 9.98, 18.99], [1.41, 11.99, 20.99], [2.83, 13.99, 20.99], [2.83, 9.99, 20.99], [1.41, 15.99, 20.99], [4.23, 9.97, 23.0], [5.64, 11.99, 22.98], [5.64, 15.98, 22.97], [4.22, 13.99, 23.02], [1.43, 15.98, 24.97], [2.85, 9.98, 25.05], [2.84, 13.97, 25.07], [1.42, 11.98, 24.99], [4.08, 13.99, 27.19], [5.26, 7.98, 26.55], [5.27, 11.97, 26.58], [4.06, 9.97, 27.19], [3.62, 8.44, 53.73], [4.56, 6.84, 52.04], [3.62, 8.44, 50.35], [4.55, 6.85, 47.03], [3.6, 8.45, 45.34], [4.55, 6.85, 43.65], [3.6, 8.45, 40.4], [4.55, 6.84, 38.71], [3.6, 8.45, 37.02], [2.65, 6.84, 33.8], [1.7, 8.44, 32.12], [2.65, 6.85, 30.42], [3.62, 11.64, 53.73], [4.56, 10.04, 52.04], [3.62, 11.64, 50.35], [4.55, 10.05, 47.03], [3.6, 11.65, 45.34], [4.55, 10.05, 43.65], [3.6, 11.65, 40.4], [4.55, 10.05, 38.71], [3.6, 11.65, 37.02], [2.65, 10.05, 33.8], [1.7, 11.65, 32.12], [2.64, 10.05, 30.44], [0.79, 10.04, 53.73], [1.74, 8.44, 52.04], [0.79, 10.04, 50.35], [1.72, 8.45, 47.03], [0.77, 10.05, 45.34], [1.72, 8.45, 43.65], [0.78, 10.05, 40.4], [1.72, 8.45, 38.71], [0.78, 10.05, 37.02], [5.47, 8.45, 33.8], [4.52, 10.05, 32.11], [5.48, 8.44, 30.42], [3.62, 14.84, 53.73], [4.56, 13.24, 52.04], [3.62, 14.84, 50.35], [4.55, 13.25, 47.03], [3.6, 14.85, 45.34], [4.55, 13.25, 43.65], [3.6, 14.85, 40.4], [4.55, 13.25, 38.71], [3.6, 14.85, 37.02], [2.65, 13.25, 33.8], [1.71, 14.85, 32.11], [2.64, 13.24, 30.42], [0.79, 13.24, 53.73], [1.74, 11.64, 52.04], [0.79, 13.24, 50.35], [1.72, 11.65, 47.03], [0.77, 13.25, 45.34], [1.72, 11.65, 43.65], [0.78, 13.25, 40.4], [1.72, 11.65, 38.71], [0.78, 13.25, 37.02], [5.47, 11.65, 33.8], [4.53, 13.25, 32.11], [5.48, 11.65, 30.42], [3.62, 2.03, 53.73], [4.56, 0.43, 52.04], [3.62, 2.03, 50.35], [4.55, 0.44, 47.03], [3.6, 2.04, 45.34], [4.55, 0.44, 43.65], [3.6, 2.04, 40.4], [4.55, 0.44, 38.71], [3.6, 2.04, 37.02], [2.66, 0.44, 33.79], [1.72, 2.04, 32.11], [2.66, 0.43, 30.42], [0.79, 0.43, 53.73], [1.74, 14.84, 52.04], [0.79, 0.43, 50.35], [1.72, 14.85, 47.03], [0.77, 0.44, 45.34], [1.72, 14.85, 43.65], [0.78, 0.44, 40.4], [1.72, 14.85, 38.71], [0.78, 0.44, 37.02], [5.48, 14.85, 33.79], [4.53, 0.44, 32.11], [5.49, 14.85, 30.42], [3.62, 5.24, 53.73], [4.56, 3.63, 52.04], [3.62, 5.23, 50.35], [4.55, 3.64, 47.03], [3.6, 5.24, 45.34], [4.55, 3.64, 43.65], [3.6, 5.24, 40.4], [4.55, 3.64, 38.71], [3.6, 5.24, 37.02], [2.66, 3.64, 33.79], [1.71, 5.24, 32.11], [2.66, 3.64, 30.41], [0.79, 3.63, 53.73], [1.74, 2.03, 52.04], [0.79, 3.63, 50.35], [1.72, 2.04, 47.03], [0.77, 3.64, 45.34], [1.72, 2.04, 43.65], [0.78, 3.64, 40.4], [1.72, 2.04, 38.71], [0.78, 3.64, 37.02], [5.48, 2.04, 33.79], [4.53, 3.64, 32.11], [5.49, 2.04, 30.43], [0.79, 6.84, 53.73], [1.74, 5.24, 52.04], [0.79, 6.84, 50.35], [1.72, 5.24, 47.03], [0.77, 6.85, 45.34], [1.72, 5.24, 43.65], [0.78, 6.85, 40.4], [1.72, 5.24, 38.71], [0.78, 6.84, 37.02], [5.48, 5.24, 33.79], [4.53, 6.84, 32.11], [5.49, 5.24, 30.42]], "relaxed_positions_A": [[4.04, 1.96, 6.75], [5.23, 3.95, 7.44], [5.23, 7.97, 7.43], [4.07, 5.96, 6.76], [1.42, 7.96, 9.0], [2.84, 1.95, 8.91], [2.84, 5.96, 8.88], [1.42, 3.96, 9.01], [4.21, 5.95, 10.96], [5.63, 7.95, 11.0], [5.64, 3.96, 11.01], [4.22, 1.96, 10.98], [1.41, 3.95, 12.98], [2.83, 5.95, 12.99], [2.83, 1.95, 12.99], [1.41, 7.96, 12.99], [4.24, 1.96, 14.99], [0.0, 3.96, 14.99], [0.0, 7.96, 14.99], [4.24, 5.96, 14.99], [1.41, 7.97, 16.99], [2.83, 1.96, 16.99], [2.83, 5.97, 16.99], [1.41, 3.97, 16.99], [4.24, 5.97, 18.99], [0.0, 7.98, 18.99], [0.0, 3.97, 18.99], [4.24, 1.97, 18.99], [1.41, 3.98, 20.99], [2.83, 5.98, 20.99], [2.83, 1.98, 20.99], [1.41, 7.99, 20.99], [4.23, 1.97, 23.0], [5.64, 3.98, 22.98], [5.64, 7.98, 22.98], [4.21, 5.98, 23.01], [1.43, 7.98, 24.97], [2.85, 1.97, 25.06], [2.85, 5.98, 25.07], [1.43, 3.97, 24.98], [4.08, 5.98, 27.2], [5.26, 16.0, 26.56], [5.25, 3.96, 26.56], [4.05, 1.97, 27.22], [4.04, 9.97, 6.75], [5.23, 11.96, 7.44], [5.23, 15.98, 7.43], [4.07, 13.96, 6.76], [1.42, 15.96, 9.0], [2.84, 9.96, 8.91], [2.84, 13.97, 8.88], [1.42, 11.97, 9.01], [4.21, 13.96, 10.96], [5.63, 15.96, 11.0], [5.64, 11.97, 11.01], [4.22, 9.97, 10.98], [1.41, 11.96, 12.98], [2.83, 13.96, 12.99], [2.83, 9.96, 12.99], [1.41, 15.96, 12.99], [4.24, 9.96, 14.99], [0.0, 11.97, 14.99], [0.0, 15.97, 14.99], [4.24, 13.97, 14.99], [1.41, 15.97, 16.99], [2.83, 9.97, 16.99], [2.83, 13.97, 16.99], [1.41, 11.98, 16.99], [4.24, 13.98, 18.99], [5.65, 15.98, 18.99], [0.0, 11.98, 18.99], [4.24, 9.98, 18.99], [1.41, 11.99, 20.99], [2.83, 13.99, 20.99], [2.83, 9.99, 20.99], [1.41, 15.99, 20.99], [4.22, 9.98, 23.0], [5.64, 11.99, 22.98], [5.64, 15.98, 22.98], [4.21, 13.99, 23.01], [1.43, 15.98, 24.98], [2.85, 9.98, 25.06], [2.85, 13.98, 25.07], [1.43, 11.98, 24.99], [4.08, 13.99, 27.2], [5.26, 7.98, 26.55], [5.25, 11.97, 26.57], [4.06, 9.97, 27.2], [3.66, 8.44, 53.91], [4.6, 6.84, 52.22], [3.65, 8.44, 50.53], [4.58, 6.85, 47.21], [3.64, 8.45, 45.52], [4.58, 6.85, 43.83], [3.64, 8.45, 40.58], [4.58, 6.84, 38.89], [3.64, 8.45, 37.2], [2.65, 6.84, 33.83], [1.7, 8.44, 32.14], [2.64, 6.85, 30.45], [3.66, 11.64, 53.91], [4.6, 10.04, 52.22], [3.65, 11.64, 50.53], [4.58, 10.05, 47.21], [3.64, 11.65, 45.52], [4.58, 10.05, 43.83], [3.64, 11.65, 40.58], [4.58, 10.05, 38.89], [3.64, 11.65, 37.2], [2.65, 10.05, 33.83], [1.7, 11.65, 32.14], [2.63, 10.05, 30.45], [0.83, 10.04, 53.91], [1.77, 8.44, 52.22], [0.83, 10.04, 50.53], [1.76, 8.45, 47.21], [0.81, 10.05, 45.52], [1.76, 8.45, 43.83], [0.81, 10.05, 40.58], [1.76, 8.45, 38.89], [0.81, 10.05, 37.2], [5.47, 8.45, 33.82], [4.52, 10.05, 32.12], [5.48, 8.44, 30.44], [3.66, 14.84, 53.91], [4.6, 13.24, 52.22], [3.65, 14.84, 50.53], [4.58, 13.25, 47.21], [3.64, 14.85, 45.52], [4.58, 13.25, 43.83], [3.64, 14.85, 40.58], [4.58, 13.25, 38.89], [3.64, 14.85, 37.2], [2.65, 13.25, 33.83], [1.71, 14.85, 32.14], [2.64, 13.24, 30.45], [0.83, 13.24, 53.91], [1.77, 11.64, 52.22], [0.83, 13.24, 50.53], [1.76, 11.65, 47.21], [0.81, 13.25, 45.52], [1.76, 11.65, 43.83], [0.81, 13.25, 40.58], [1.76, 11.65, 38.89], [0.81, 13.25, 37.2], [5.47, 11.65, 33.82], [4.52, 13.25, 32.13], [5.48, 11.65, 30.44], [3.66, 2.03, 53.91], [4.6, 0.43, 52.22], [3.65, 2.03, 50.53], [4.58, 0.44, 47.21], [3.64, 2.04, 45.52], [4.58, 0.44, 43.83], [3.64, 2.04, 40.58], [4.58, 0.44, 38.89], [3.64, 2.04, 37.2], [2.66, 0.44, 33.83], [1.71, 2.04, 32.14], [2.65, 0.43, 30.44], [0.83, 0.43, 53.91], [1.77, 14.84, 52.22], [0.83, 0.43, 50.53], [1.76, 14.85, 47.21], [0.81, 0.44, 45.52], [1.76, 14.85, 43.83], [0.81, 0.44, 40.58], [1.76, 14.85, 38.89], [0.81, 0.44, 37.2], [5.48, 14.85, 33.82], [4.53, 0.44, 32.13], [5.49, 14.86, 30.45], [3.66, 5.24, 53.91], [4.6, 3.63, 52.22], [3.65, 5.23, 50.53], [4.58, 3.64, 47.21], [3.64, 5.24, 45.52], [4.58, 3.64, 43.83], [3.64, 5.24, 40.58], [4.58, 3.64, 38.89], [3.64, 5.24, 37.2], [2.66, 3.64, 33.83], [1.71, 5.24, 32.14], [2.65, 3.64, 30.44], [0.83, 3.63, 53.91], [1.77, 2.03, 52.22], [0.83, 3.63, 50.53], [1.76, 2.04, 47.21], [0.81, 3.64, 45.52], [1.76, 2.04, 43.83], [0.81, 3.64, 40.58], [1.76, 2.04, 38.89], [0.81, 3.64, 37.2], [5.48, 2.04, 33.82], [4.53, 3.64, 32.13], [5.49, 2.04, 30.45], [0.83, 6.84, 53.91], [1.77, 5.24, 52.22], [0.83, 6.84, 50.53], [1.76, 5.24, 47.21], [0.81, 6.85, 45.52], [1.76, 5.24, 43.83], [0.81, 6.84, 40.58], [1.76, 5.24, 38.89], [0.81, 6.84, 37.2], [5.48, 5.24, 33.82], [4.53, 6.84, 32.13], [5.49, 5.24, 30.45]], "largest_force_eV_per_A": 0.008}, "notes_on_the_results": {"warnings": ["The joined cell has rearranged, moving an atom of Se in WSe₂ by 2.0 Å, and another search could end elsewhere.", "Alone, the slab of WSe₂ has rearranged, moving an atom of Se by 1.9 Å, much as in the joined cell. Its bare levels are that slab's, and the work is measured against it."]}, "run_times": ["structure search with the learned potential PET-MAD and D3 (208 atoms): 340 s on 16 vCPUs (AMD EPYC).", "r²SCAN+rVV10 potentials and edges of a bulk crystal in our DFT code, 2 runs (4 to 6 atoms): 6 to 7 s each on 16 vCPUs (AMD EPYC, Intel Xeon).", "HSE06 band edges of a bulk crystal in our DFT code, 2 runs (4 to 6 atoms): 9 to 15 s each on 16 vCPUs (AMD EPYC).", "r²SCAN+rVV10 relaxation of a slab in our DFT code, 3 runs (88 to 208 atoms): 144 to 1,966 s each on 16 vCPUs (AMD EPYC).", "r²SCAN+rVV10 single point of a slab in our DFT code, 3 runs (88 to 208 atoms): 78 to 761 s each on 16 vCPUs (AMD EPYC, Intel Xeon)."]}